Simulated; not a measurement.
{"property": "how strain changes a point defect's energies", "host": "SiGe ordered as zinc blende", "formula": "SiGe", "defect": "Ga on a site of Si paired with an interstitial H", "symbol": "Ga_Si–H_i", "method": "Plane-wave PAW DFT, in a supercell of 256 sites with one k-point away from Γ, Gaussian smearing of 0.01 eV and no symmetry, at 0 K and without vibrations, dispersion or spin–orbit coupling. Each charge starts from its own lowest site, structure and spin, which a search of many sites, rebonded shapes and random moves had found in r²SCAN and HSE06, without strain and with an older build. HSE06 relaxed the atoms to 0.005 eV/Å without strain, and to 0.01 at each strain of the series. DD-r²SCAN and r²SCAN each moved the atoms again, without strain. Each method has its own lattice and elastic constants, and its cutoff's middle is 510 eV in HSE06, 570 eV in DD-r²SCAN and 570 eV in r²SCAN. DD-r²SCAN is a dielectric-dependent global hybrid on r²SCAN, whose 7.7% of exact exchange is the inverse of r²SCAN's optical permittivity. G₀W₀ gives only the slope of the host's gap, on r²SCAN's orbitals and lattice and among 6×6×6 k-points. Each relaxed cell was searched for lower electronic states. A strained one starts from the unstrained structure and magnetic order, so another form may come lower under strain. Dipoles come from the stress less the perfect supercell's, averaged over the defect's own symmetry. Charged formation energies have Kumagai and Oba's correction, with r²SCAN's static permittivity and its slope in the strain. Their dipoles take the band edge's own slope, in place of the program's estimated offset.", "known_error": "Against measurements, and as a share of their mean size, HSE06 missed the volumes of 12 dopants in Si, Ge, GaAs and diamond by 20% on average, the pressure shifts of 16 levels in Si, Ge, GaAs and InP by 19%, and the traceless dipoles of 6 defects in Si and diamond by 26%, with every clear sign right. Most of those levels' shifts are largely the band's own. No other host was checked, and so no oxide or nitride.", "definitions": "Strain and stress are positive in tension. The conventional cell's a lies along x and its b in the plane of x and y, and tensors are listed as xx, yy, zz, yz, xz and xy. The elastic dipole is minus the formation energy's slope in the strain, with the atoms' chemical potentials fixed. The relaxation volume is that energy's slope in the pressure, where 1 Å³ is 6.24 meV/GPa. It's the crystal's change of volume at a fixed number of sites. An atom's listed neighbours are only its nearest, and may leave out bonds that are over about a tenth longer. A charged defect's values depend on where its electrons go, and have the Fermi level tied to the valence band's top unless they name the conduction band. Where a strain splits either edge, dipoles and slopes take its mean, while the series takes the highest valence state and the lowest conduction one. Under biaxial strain the crystal is a film on the named plane with a free face, and under uniaxial stress a bar along the named direction with free sides, both by linear elasticity. Slopes are for the printed orientation under each equivalent plane or direction. The series takes at each sign the one that lowers the energy most, as if the defect could turn. Each charge is oriented and turned by itself, so the difference of two charges' printed slopes needn't be a level's.", "notes": ["At the charge -2: In the search this pair lay above its separated parts at every Fermi level, so it isn't bound, and would last only while they can't move."], "host_crystal": {"space_group": "F-43m", "a_b_c_Å": {"HSE06": [5.551, 5.551, 5.551], "DD-r²SCAN": [5.538, 5.538, 5.538], "r²SCAN": [5.547, 5.547, 5.547]}, "volume_per_atom_Å3": {"HSE06": 21.38, "DD-r²SCAN": 21.24, "r²SCAN": 21.33}, "bulk_modulus_GPa": {"HSE06": 85, "DD-r²SCAN": 87, "r²SCAN": 84}, "elastic_constants_in_HSE06_GPa": {"C11": 150, "C12": 53, "C44": 76}, "band_gap_eV": {"HSE06": 1.1, "DD-r²SCAN": 1.08, "r²SCAN": 0.77}, "gap_under_pressure_meV_per_GPa": {"HSE06": -17.4, "DD-r²SCAN": -16.5, "r²SCAN": -17.6, "G₀W₀": -11.4}, "dipole_to_add_per_unit_charge_for_the_conduction_band_in_HSE06_eV": [-1.5, -1.5, -1.5, 0.0, 0.0, 0.0]}, "states": [{"charge": 0, "net_spin_μB": 0, "structure_in_HSE06": {"point_group_within_0.04_Å": "m", "in_words": "One H lies between the sites, with 1 Ge at 1.57 Å and 1 Ga at 1.72 Å. One Ga has 1 H at 1.72 Å and 3 Ge at 2.40 to 2.41 Å, and lies 0.46 Å from a site of Si, which in the perfect crystal has 4 neighbours at a mean 2.40 Å. The host's other largest moves are Ge by 0.39 Å.", "nearest_atoms_Å": ["H -0.45 0.58 -0.45", "Ga 0.45 -0.58 0.45", "Ge -1.43 1.32 -1.42", "Ge -1.27 -1.76 1.64", "Ge 1.65 1.13 1.65", "Ge 1.64 -1.76 -1.26"]}, "Bader_charges_and_volumes_in_HSE06": "H -0.43 e and 7.5 Å³; Ga +0.49 e and 18.2 Å³; the perfect host's Ge -0.29 e and 23.2 Å³; the perfect host's Si +0.29 e and 19.5 Å³", "elastic_dipole_eV": {"HSE06": [6.7, 7.1, 6.7, -1.0, 0.7, -1.0], "DD-r²SCAN": [6.7, 6.8, 6.7, -1.0, 0.9, -1.0], "r²SCAN": [6.6, 6.6, 6.6, -1.0, 1.0, -1.0]}, "relaxation_volume_Å3": {"HSE06": 12.8, "DD-r²SCAN": 12.4, "r²SCAN": 12.5}, "slopes_of_the_formation_energy": {"meV_per_%_of_biaxial_strain": {"(0 0 1), (1 0 0)": {"HSE06": -90, "DD-r²SCAN": -88, "r²SCAN": -86}, "(0 1 0)": {"HSE06": -84, "DD-r²SCAN": -86, "r²SCAN": -86}}, "meV_per_%_of_strain_under_uniaxial_stress": {"[1 1 0], [1 0 -1], [0 1 1]": {"HSE06": -33, "DD-r²SCAN": -32, "r²SCAN": -31}, "[1 -1 0], [0 1 -1]": {"HSE06": -54, "DD-r²SCAN": -53, "r²SCAN": -52}, "[1 0 1]": {"HSE06": -48, "DD-r²SCAN": -51, "r²SCAN": -52}}}}, {"charge": -2, "net_spin_μB": 0, "structure_in_HSE06": {"point_group_within_0.04_Å": "m", "in_words": "One Ga has 4 Ge at 2.42 to 2.43 Å and 1 H at 2.59 Å, and lies on a site of Si, which in the perfect crystal has 4 neighbours at a mean 2.40 Å. One H lies between the sites, with 1 Si at 1.60 Å. The host's other largest moves are Si by 0.49 Å.", "nearest_atoms_Å": ["Ga -0.80 -0.80 0.64", "H 0.80 0.80 -0.64", "Si 1.71 1.71 0.32", "Ge 0.57 0.57 2.08", "Ge -2.21 -2.21 2.01", "Ge 0.62 -2.17 -0.79", "Ge -2.17 0.62 -0.79"]}, "Bader_charges_and_volumes_in_HSE06": "Ga +0.43 e and 17.5 Å³; H -0.65 e and 7.1 Å³", "elastic_dipole_eV": {"HSE06": [3.4, 3.4, 3.0, -0.7, -0.7, -0.4], "DD-r²SCAN": [3.2, 3.2, 2.9, -0.7, -0.7, -0.5], "r²SCAN": [3.1, 3.1, 2.7, -0.8, -0.8, -0.5]}, "relaxation_volume_Å3": {"HSE06": 6.1, "DD-r²SCAN": 5.8, "r²SCAN": 5.6}, "relaxation_volume_with_the_Fermi_level_at_the_conduction_band_Å3": {"HSE06": 11.7, "DD-r²SCAN": 11.1, "r²SCAN": 11.2}, "slopes_of_the_formation_energy": {"meV_per_%_of_biaxial_strain": {"(0 0 1)": {"HSE06": -46, "DD-r²SCAN": -45, "r²SCAN": -42}, "(0 1 0), (1 0 0)": {"HSE06": -40, "DD-r²SCAN": -38, "r²SCAN": -36}}, "meV_per_%_of_strain_under_uniaxial_stress": {"[1 1 0]": {"HSE06": -18, "DD-r²SCAN": -16, "r²SCAN": -15}, "[1 -1 0], [1 0 -1], [0 1 -1]": {"HSE06": -26, "DD-r²SCAN": -26, "r²SCAN": -25}, "[0 1 1], [1 0 1]": {"HSE06": -12, "DD-r²SCAN": -11, "r²SCAN": -10}}}}], "levels": [{"transition": "(0/-2)", "notes": ["In r²SCAN it lies outside the gap."], "above_the_valence_band_eV": {"HSE06": 1.06, "DD-r²SCAN": 1.01, "r²SCAN": 0.83}, "growth_of_its_distance_from_the_valence_band_meV_per_GPa": {"HSE06": -21, "DD-r²SCAN": -21, "r²SCAN": -22}, "growth_of_its_distance_from_the_conduction_band_meV_per_GPa": {"HSE06": 4, "DD-r²SCAN": 4, "r²SCAN": 4}}], "agreement_of_the_methods": "Each of the defect's volumes and slopes has 3 methods. Of the 15 that aren't close to zero, they agree on every sign, and their range is a median 5% of the largest size. They agree on the order of the charges' volumes.", "series_in_HSE06": {"hydrostatic_pressure": {"volume_change_%": [-1.5, 0.0, 1.5], "pressure_GPa": [1.32, 0.0, -1.23], "band_gap_eV": [1.074, 1.096, 1.118], "charge_0": {"change_in_formation_energy_meV": [102, 0, -102], "mean_distance_from_H_to_its_1_nearest_Ge_Å": [1.569, 1.567, 1.568], "mean_distance_from_Ga_to_its_1_nearest_H_Å": [1.711, 1.716, 1.723]}, "charge_-2": {"change_in_formation_energy_meV": [47, 0, -51], "mean_distance_from_Ga_to_its_4_nearest_Ge_Å": [2.415, 2.427, 2.439], "mean_distance_from_H_to_its_1_nearest_Si_Å": [1.607, 1.602, 1.596]}, "(0/-2)_above_the_valence_band_eV": [1.029, 1.056, 1.082]}, "biaxial_strain_on_(0 0 1)_unless_another_is_named": {"strain_%": [-2.0, -1.0, 0.0, 1.0, 2.0], "stress_GPa": [-3.53, -1.71, 0.0, 1.6, 3.09], "volume_change_per_unit_strain": 1.29, "band_gap_eV": [0.855, 0.978, 1.096, 0.923, 0.756], "rise_of_the_valence_top_beyond_its_mean_slope_meV": [99, 47, 0, 88, 174], "what_spin–orbit_coupling_would_add_to_that_rise_meV": [1, 0, 0, -29, -41], "charge_0": {"plane": ["(0 1 0)", "(0 1 0)", null, "(0 0 1)", "(0 0 1)"], "change_in_formation_energy_meV": [156, 81, 0, -93, -187], "mean_distance_from_H_to_its_1_nearest_Ge_Å": [1.572, 1.571, 1.567, 1.571, 1.575], "mean_distance_from_Ga_to_its_1_nearest_H_Å": [1.717, 1.717, 1.716, 1.726, 1.741]}, "charge_-2": {"plane": ["(0 1 0)", "(0 1 0)", null, "(0 0 1)", "(0 0 1)"], "change_in_formation_energy_meV": [-132, -58, 0, -226, -452], "mean_distance_from_Ga_to_its_4_nearest_Ge_Å": [2.407, 2.417, 2.427, 2.437, 2.447], "mean_distance_from_H_to_its_1_nearest_Si_Å": [1.61, 1.606, 1.602, 1.598, 1.595]}, "(0/-2)_above_the_valence_band_eV": [0.912, 0.987, 1.056, 0.99, 0.924], "notes": ["At -2%, -1%, +1% and +2%, (0/-2) lies in the conduction band, so the charge -2 isn't stable in the gap there, though the supercell holds it."]}, "uniaxial_stress_along_[1 1 0]_unless_another_is_named": {"strain_%": [-1.0, 0.0, 1.0], "stress_GPa": [-1.62, 0.0, 1.55], "volume_change_per_unit_strain": 0.62, "band_gap_eV": [0.99, 1.096, 1.006], "rise_of_the_valence_top_beyond_its_mean_slope_meV": [71, 0, 42], "what_spin–orbit_coupling_would_add_to_that_rise_meV": [-25, 0, -8], "charge_0": {"direction": ["[1 1 0]", null, "[1 -1 0]"], "change_in_formation_energy_meV": [33, 0, -57], "mean_distance_from_H_to_its_1_nearest_Ge_Å": [1.568, 1.567, 1.57], "mean_distance_from_Ga_to_its_1_nearest_H_Å": [1.716, 1.716, 1.726]}, "charge_-2": {"direction": ["[0 1 1]", null, "[1 -1 0]"], "change_in_formation_energy_meV": [-134, 0, -113], "mean_distance_from_Ga_to_its_4_nearest_Ge_Å": [2.422, 2.427, 2.432], "mean_distance_from_H_to_its_1_nearest_Si_Å": [1.605, 1.602, 1.601]}, "(0/-2)_above_the_valence_band_eV": [0.973, 1.056, 1.028], "notes": ["At +1%, (0/-2) lies in the conduction band, so the charge -2 isn't stable in the gap there, though the supercell holds it."]}}, "run_times": ["HSE06 relaxation and search for lower states of the perfect supercell, in the DFT code (256 atoms): 78 s on one H200.", "HSE06 relaxation and search for lower states, in the DFT code, 2 runs (257 atoms): 4,727 to 5,866 s each on 32 vCPUs (AMD EPYC 9755).", "HSE06 relaxations and searches for lower states under strain of the perfect supercell, in the DFT code, 3 runs (256 atoms): 139 to 271 s each on one H200.", "HSE06 relaxations and searches for lower states under strain of the perfect supercell, in the DFT code, 3 runs (256 atoms): 152 to 154 s each on one H100.", "HSE06 relaxations and searches for lower states under strain, in the DFT code, in which at least one calculation stopped for want of memory, 2 runs (257 atoms): 2,718 to 2,798 s each on 32 vCPUs (AMD EPYC, Intel Xeon).", "HSE06 relaxations and searches for lower states under strain, in the DFT code, 2 runs (257 atoms): 664 to 666 s each on one H100.", "DD-r²SCAN relaxation and search for lower states of the perfect supercell, in the DFT code (256 atoms): 102 s on one H200.", "DD-r²SCAN relaxation and search for lower states, in the DFT code, 2 runs (257 atoms): 120 to 131 s each on one H100.", "r²SCAN relaxation and search for lower states of the perfect supercell, in the DFT code (256 atoms): 176 s on 32 vCPUs (AMD EPYC).", "r²SCAN relaxation and search for lower states, in the DFT code, 2 runs (257 atoms): 285 to 425 s each on 32 vCPUs (Intel Xeon)."]}